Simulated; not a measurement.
{"formula": "Ba3CeTiS6", "space_group": "R-3c", "property": "band gap", "method": {"name": "HSE06, without phonons or spin–orbit coupling", "program": "dft", "known_error": "In our tests on 44 magnetic insulators of 3d metals, HSE06 missed the measured gap, mostly an edge of absorption, by 0.7 eV on average, and was usually too wide."}, "notes": ["The least direct gap is taken within one spin.", "HSE06's band edges were sought on its k-mesh, at points where the ground state's bands lie at or near their edges, and where its own levels pointed to a narrower gap. So a place that symmetry doesn't fix is usually taken from those bands, and is only rough.", "HSE06 can hold up moments and open a false gap in a compound that is really a metal, as many with one d electron or a mixed valence are.", "Coordinates of k are in the reciprocal axes of the conventional cell.", "The remaining notes are on the crystal's structure and ground state.", "r²SCAN leaves the 4f electron of trivalent Ce at the Fermi level, which can make an insulator a metal. A partly filled 4f shell has several states in r²SCAN, and a calculation can end in one that is up to 0.1 eV per atom above the lowest.", "r²SCAN+rVV10 can choose the wrong magnetic order, or give one to a crystal that really has none."], "caution": "The crystal's structure or ground state is in some doubt; see the notes after the results.", "structure": {"cell": {"a": 12.064, "c": 13.791}, "sites": [["Ba", "18e", 0.3735, 0, 0.25], ["Ce", "6a", 0, 0, 0.25], ["Ti", "6b", 0, 0, 0], ["S", "36f", 0.0249, 0.1805, 0.3919]], "relaxed_in": "r²SCAN+rVV10", "starting_structure": "a guess, made by putting other elements into another crystal's structure, and relaxing or resizing it with learned potentials"}, "values": {"band_gap_eV": 1.99, "gap_type": "indirect", "valence_top_at": "zone-boundary point k = (0.5, 0, 0.5)", "conduction_bottom_at": "zone-boundary point k = (0.5, 0.5, 0)", "least_direct_gap_eV": 2.09, "least_direct_gap_at": "near k = (0, 0.33, 0.67)"}, "ground_state": {"method": "r²SCAN+rVV10", "program": "dft", "energy_above_hull_meV_per_atom": 0, "band_gap_eV": 0.11, "magnetic_order": "ferrimagnetic", "kind_of_order_is_decided_in_this_method": false}, "notes_on_the_results": {"notes": ["Both edges belong to the majority spin.", "The remaining notes are on the crystal's structure and ground state.", "The magnetic order is undecided, since the lowest states are too close to rank with confidence."]}, "run_times": {"this_property": ["HSE06 single point with band energies, with its SCF unconverged (22 atoms, 3×3×3 k-mesh, bands at 4 k-points, spin-polarised): 1.9 min on 16 vCPUs (Intel Xeon).", "HSE06 single point with band energies (22 atoms, 3×3×3 k-mesh, bands at 4 k-points, spin-polarised): 36 min on 16 vCPUs (Intel Xeon).", "Together these used 10 vCPU-hours."]}}